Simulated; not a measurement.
{"series": "Co clusters on bare monoclinic HfO₂(-111)", "what_changes": "the number of atoms", "about": "These values are gathered from the members' own records, and the series may have further members that aren't given here. A pair of members is compared in the methods that have both. The methods disagree on it if two put it in opposite orders, each by more than any stated margin, and it's otherwise too close to tell if one is within that margin. Signs are counted likewise. A percentage is null where the mean size is within the margin. Agreement between methods doesn't show that they're right.", "quantities": [{"quantity": "binding of the last atom, against a lone adatom, in eV", "methods_and_checks": ["Slab DFT in our DFT code, on the lowest flat and heaped clusters that a search with learned potentials and DFT found. Each semilocal method relaxed those, and any hybrid's or VASP's values are single points. A positive binding is a gain. One that breaks or much stretches a bond of the slab counts as reacted, and is used only where no other was found, or where most clusters react. A cluster is heaped if an atom sits on top of others, or stands over 1.2 Å above one and clearly further from the slab, so an upright one counts. Any other is called flat, and can be tilted, puckered or even three-dimensional. Either may be a saddle. This method missed our own marks against measurements. In r²SCAN+rVV10, dimers' binding on metals had a median error of 47% (0.09 eV; always guessing the measured median gives 34%), too strong in 6 of 14, with the right sign in 10 of 11 changes over 0.1 eV. Lone atoms' binding, nearly all on metals, had a median error of 26% (0.53 eV; always guessing the measured median gives 15%), too strong in 21 of 26, with the right sign in 48 of 62 changes over 0.1 eV. Whether the flat cluster of six is the lower gave the observed wetting in 50 of 59 pairs, and wrongly said 'wets' in 9 and 'does not wet' in 0, while guessing that metals alone are wetted gets 50. No nitride, silica or passivated face was among these. The search can miss a form's lowest cluster, and the slab, its mesh or a sheet's cell can be too small. A search of twice the effort from another seed, on 25 random pairs whose surface mostly stays intact, ended over 0.1 eV lower for 8 of 129 structures and as much higher for 1 (by at most 1.2 eV, or 11% of that one's binding against free atoms). It found 6 forms that the first hadn't, and missed 3. With a denser mesh (and a metal one layer thicker) or a wider sheet, the binding per atom of 12 clusters of four against free atoms moved by at most 0.09 eV (2%). Heaped less flat moved by at most 0.11 eV (10% of its mean size), but for one case whose new search missed the lowest heap, by 2.0 eV."], "members": [{"member": "2 atoms", "note": "Its own record lists doubts.", "r²SCAN+rVV10": 1.32, "PBEsol": 2.06, "rev-vdW-DF2": 1.85, "HSE06+D3(BJ)": 1.18}, {"member": "3 atoms", "note": "Its own record lists doubts.", "r²SCAN+rVV10": 1.38, "PBEsol": 2.22, "rev-vdW-DF2": 2.09}, {"member": "4 atoms", "note": "Its own record lists doubts.", "r²SCAN+rVV10": 1.24, "PBEsol": 2.31, "rev-vdW-DF2": 1.98}, {"member": "5 atoms", "note": "Its flat form's atoms differ in height by 1.1 Å, so that form isn't a level layer. Its own record lists doubts.", "r²SCAN+rVV10": 1.56, "PBEsol": 2.16, "rev-vdW-DF2": 1.8}, {"member": "6 atoms", "note": "Its flat form's atoms differ in height by 1.1 Å, so that form isn't a level layer. Its own record lists doubts.", "r²SCAN+rVV10": 1.76, "PBEsol": 2.42, "rev-vdW-DF2": 2.29}], "agreement": {"margin": 0.05, "all methods": {"on_each_member's_sign": {"agree": 5, "disagree": 0}, "on_each_pair's_order": {"agree": 5, "disagree": 4, "too_close_to_tell": 1}}, "PBEsol against r²SCAN+rVV10": {"on_each_member's_sign": {"agree": 5, "disagree": 0}, "on_each_pair's_order": {"agree": 6, "disagree": 4}, "mean_difference": 0.782, "mean_absolute_difference_as_percent_of_the_mean_size": 53.9, "mean_absolute_difference_in_changes_between_members_as_percent_of_their_mean_size": 87.5}, "rev-vdW-DF2 against r²SCAN+rVV10": {"on_each_member's_sign": {"agree": 5, "disagree": 0}, "on_each_pair's_order": {"agree": 6, "disagree": 3, "too_close_to_tell": 1}, "mean_difference": 0.55, "mean_absolute_difference_as_percent_of_the_mean_size": 37.9, "mean_absolute_difference_in_changes_between_members_as_percent_of_their_mean_size": 92.2}}}, {"quantity": "energy per atom over the bulk metal, in eV", "methods_and_checks": ["Slab DFT in our DFT code, on the lowest flat and heaped clusters that a search with learned potentials and DFT found. Each semilocal method relaxed those, and any hybrid's or VASP's values are single points. A positive binding is a gain. One that breaks or much stretches a bond of the slab counts as reacted, and is used only where no other was found, or where most clusters react. A cluster is heaped if an atom sits on top of others, or stands over 1.2 Å above one and clearly further from the slab, so an upright one counts. Any other is called flat, and can be tilted, puckered or even three-dimensional. Either may be a saddle. This method missed our own marks against measurements. In r²SCAN+rVV10, dimers' binding on metals had a median error of 47% (0.09 eV; always guessing the measured median gives 34%), too strong in 6 of 14, with the right sign in 10 of 11 changes over 0.1 eV. Lone atoms' binding, nearly all on metals, had a median error of 26% (0.53 eV; always guessing the measured median gives 15%), too strong in 21 of 26, with the right sign in 48 of 62 changes over 0.1 eV. Whether the flat cluster of six is the lower gave the observed wetting in 50 of 59 pairs, and wrongly said 'wets' in 9 and 'does not wet' in 0, while guessing that metals alone are wetted gets 50. No nitride, silica or passivated face was among these. The search can miss a form's lowest cluster, and the slab, its mesh or a sheet's cell can be too small. A search of twice the effort from another seed, on 25 random pairs whose surface mostly stays intact, ended over 0.1 eV lower for 8 of 129 structures and as much higher for 1 (by at most 1.2 eV, or 11% of that one's binding against free atoms). It found 6 forms that the first hadn't, and missed 3. With a denser mesh (and a metal one layer thicker) or a wider sheet, the binding per atom of 12 clusters of four against free atoms moved by at most 0.09 eV (2%). Heaped less flat moved by at most 0.11 eV (10% of its mean size), but for one case whose new search missed the lowest heap, by 2.0 eV."], "members": [{"member": "2 atoms", "note": "Its own record lists doubts.", "r²SCAN+rVV10": 2.15, "PBEsol": 2.68, "rev-vdW-DF2": 2.47}, {"member": "3 atoms", "note": "Its own record lists doubts.", "r²SCAN+rVV10": 1.91, "PBEsol": 2.28, "rev-vdW-DF2": 2.08}, {"member": "4 atoms", "note": "Its own record lists doubts.", "r²SCAN+rVV10": 1.83, "PBEsol": 2.06, "rev-vdW-DF2": 1.91}, {"member": "5 atoms", "note": "Its flat form's atoms differ in height by 1.1 Å, so that form isn't a level layer. Its own record lists doubts.", "r²SCAN+rVV10": 1.71, "PBEsol": 1.96, "rev-vdW-DF2": 1.85}, {"member": "6 atoms", "note": "Its flat form's atoms differ in height by 1.1 Å, so that form isn't a level layer. Its own record lists doubts.", "r²SCAN+rVV10": 1.6, "PBEsol": 1.85, "rev-vdW-DF2": 1.73}], "agreement": {"margin": 0.04, "all methods": {"on_each_member's_sign": {"agree": 5, "disagree": 0}, "on_each_pair's_order": {"agree": 10, "disagree": 0}}, "PBEsol against r²SCAN+rVV10": {"on_each_member's_sign": {"agree": 5, "disagree": 0}, "on_each_pair's_order": {"agree": 10, "disagree": 0}, "mean_difference": 0.326, "mean_absolute_difference_as_percent_of_the_mean_size": 17.7, "mean_absolute_difference_in_changes_between_members_as_percent_of_their_mean_size": 55.4}, "rev-vdW-DF2 against r²SCAN+rVV10": {"on_each_member's_sign": {"agree": 5, "disagree": 0}, "on_each_pair's_order": {"agree": 10, "disagree": 0}, "mean_difference": 0.168, "mean_absolute_difference_as_percent_of_the_mean_size": 9.1, "mean_absolute_difference_in_changes_between_members_as_percent_of_their_mean_size": 40.0}}}, {"quantity": "heaped less flat, for the whole cluster (positive if flat is lower), in eV", "methods_and_checks": ["Slab DFT in our DFT code, on the lowest flat and heaped clusters that a search with learned potentials and DFT found. Each semilocal method relaxed those, and any hybrid's or VASP's values are single points. A positive binding is a gain. One that breaks or much stretches a bond of the slab counts as reacted, and is used only where no other was found, or where most clusters react. A cluster is heaped if an atom sits on top of others, or stands over 1.2 Å above one and clearly further from the slab, so an upright one counts. Any other is called flat, and can be tilted, puckered or even three-dimensional. Either may be a saddle. This method missed our own marks against measurements. In r²SCAN+rVV10, dimers' binding on metals had a median error of 47% (0.09 eV; always guessing the measured median gives 34%), too strong in 6 of 14, with the right sign in 10 of 11 changes over 0.1 eV. Lone atoms' binding, nearly all on metals, had a median error of 26% (0.53 eV; always guessing the measured median gives 15%), too strong in 21 of 26, with the right sign in 48 of 62 changes over 0.1 eV. Whether the flat cluster of six is the lower gave the observed wetting in 50 of 59 pairs, and wrongly said 'wets' in 9 and 'does not wet' in 0, while guessing that metals alone are wetted gets 50. No nitride, silica or passivated face was among these. The search can miss a form's lowest cluster, and the slab, its mesh or a sheet's cell can be too small. A search of twice the effort from another seed, on 25 random pairs whose surface mostly stays intact, ended over 0.1 eV lower for 8 of 129 structures and as much higher for 1 (by at most 1.2 eV, or 11% of that one's binding against free atoms). It found 6 forms that the first hadn't, and missed 3. With a denser mesh (and a metal one layer thicker) or a wider sheet, the binding per atom of 12 clusters of four against free atoms moved by at most 0.09 eV (2%). Heaped less flat moved by at most 0.11 eV (10% of its mean size), but for one case whose new search missed the lowest heap, by 2.0 eV."], "members": [{"member": "3 atoms", "note": "Its own record lists doubts.", "r²SCAN+rVV10": 0.74, "PBEsol": 0.39, "rev-vdW-DF2": 0.37}, {"member": "4 atoms", "note": "Its own record lists doubts.", "r²SCAN+rVV10": 0.19, "PBEsol": -0.12, "rev-vdW-DF2": -0.15, "HSE06+D3(BJ)": 0.5}, {"member": "5 atoms", "note": "Its flat form's atoms differ in height by 1.1 Å, so that form isn't a level layer. Its own record lists doubts.", "r²SCAN+rVV10": -0.02, "PBEsol": -0.08, "rev-vdW-DF2": 0.0}, {"member": "6 atoms", "note": "Its flat form's atoms differ in height by 1.1 Å, so that form isn't a level layer. Its own record lists doubts.", "r²SCAN+rVV10": -0.01, "HSE06+D3(BJ)": 0.07}], "agreement": {"margin": 0.05, "all methods": {"on_each_member's_sign": {"agree": 1, "disagree": 1, "too_close_to_tell": 2}, "on_each_pair's_order": {"agree": 3, "disagree": 1}}, "PBEsol against r²SCAN+rVV10": {"on_each_member's_sign": {"agree": 1, "disagree": 1, "too_close_to_tell": 1}, "on_each_pair's_order": {"agree": 2, "disagree": 0, "too_close_to_tell": 1}, "mean_difference": -0.24, "mean_absolute_difference_as_percent_of_the_mean_size": 75.8, "mean_absolute_difference_in_changes_between_members_as_percent_of_their_mean_size": 38.2}, "rev-vdW-DF2 against r²SCAN+rVV10": {"on_each_member's_sign": {"agree": 1, "disagree": 1, "too_close_to_tell": 1}, "on_each_pair's_order": {"agree": 2, "disagree": 1}, "mean_difference": -0.23, "mean_absolute_difference_as_percent_of_the_mean_size": 76.8, "mean_absolute_difference_in_changes_between_members_as_percent_of_their_mean_size": 51.3}, "HSE06+D3(BJ) against r²SCAN+rVV10": {"on_each_member's_sign": {"agree": 1, "disagree": 0, "too_close_to_tell": 1}, "on_each_pair's_order": {"agree": 1, "disagree": 0}, "mean_difference": 0.195, "mean_absolute_difference_as_percent_of_the_mean_size": 195.0, "mean_absolute_difference_in_changes_between_members_as_percent_of_their_mean_size": 115.0}}}]}